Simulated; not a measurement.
{"property": "segregation of a dopant, solute or vacancy to a planar fault", "host": "Si", "host_structure": "diamond-cubic", "fault": "coherent twin boundary on (1 1 1)", "guest": "interstitial H, at a charge of +1", "series": ["Interstitials at the coherent twin boundary on (1 1 1) in diamond-cubic Si"], "definition": "A segregation energy is that of the cell with the guest at a site, less that with it at the reference, 9.4 Å from the fault's middle. A negative one means that the fault binds the guest. The cell has a uniform background of opposite charge, and no free carriers. The record is for this charge alone, which needn't be the stable one.", "method": "r²SCAN in VASP 6.6.1, with plane waves and PAW, in a fixed periodic cell of 288 sites, in which the faults lie 19 Å apart and the guest 13.3 Å from its images. The learned potential PET-MAD, which knows no charge, relaxed 18 starts, in the empty spheres and bonds near the fault and far from it. r²SCAN relaxed every atom from 12 starts, among them the potential's lowest forms, shaken and without symmetry. It took the PAW files Si and H, and our own optimiser moved the atoms. Any Bader charges are critic2's, on VASP's grid, and any moments are within the PAW spheres. The plane waves had a cutoff of 350 eV, with Gaussian smearing of 0.01 eV, and energies are taken to zero width. The k-mesh was 2×2×1, shifted off Γ. Each final structure was run with and without spin, unless it had closed shells and a gap of over 0.4 eV, and the lower state kept. HSE06 and PBEsol repeated the main sites as single points on r²SCAN's structures, at 350 and 350 eV. The structures were scaled by 0.999 for PBEsol, which brings the pure host to that functional's own volume. HSE06 began from r²SCAN's spin, at the one k-point (¼, ¼, ¼) and with a coarser grid for the orbitals, and its energies add r²SCAN's change from those to its own mesh and grid. There is no spin–orbit coupling, and no vibration or temperature. Neighbours are listed out to 2.87 Å, or to 1.22 times the nearest one's distance if that is more. The clean fault's and the perfect crystal's values are from smaller cells, with their own meshes and cutoffs. VASP's warning BRMIX is harmless where it comes from starting a charged cell with neutral atoms' densities.", "known_errors": "No segregation energy has been checked against a measurement. Wider or longer cells moved ten guests' energies by 0.003 eV (3%) on average, and at most by 0.019. A search with about three times the starts, and harder shakes, changed one of 32 cases drawn at random by over 0.01 eV: an interstitial H, by 0.08. None of those guests had a lone pair. Any checks and tests that are quoted were made in another program, our DFT code, on like cells. On 33 cases in semiconductors, the two programs' segregation energies differed on average by 0.005 eV (2%) in r²SCAN and 0.004 (2%) in HSE06, and at most by 0.04 of 1.5 eV.", "segregation_energy_on_the_lowest_site_found_in_the_fault's_own_layers_eV": {"r2SCAN": -0.057, "HSE06": -0.051, "PBEsol": -0.054}, "agreement": "The methods agree on the sign. They span 0.006, or 11% of their mean size.", "sites": [{"height_ang": 0.0, "segregation_energy_eV": {"r2SCAN": -0.057, "HSE06": -0.051, "PBEsol": -0.054}, "r2SCAN": {"neighbours_ang": "2 Si at 1.591", "bader_charge_e": -0.7, "gap_on_a_mesh_that_misses_the_band_edges_eV": 0.8}}, {"height_ang": -0.33, "segregation_energy_eV": {"r2SCAN": 0.812}, "r2SCAN": {"neighbours_ang": "1 Si at 1.615, 1 Si at 2.330, 1 Si at 2.645, 1 Si at 2.665, 1 Si at 2.717, 1 Si at 2.734", "bader_charge_e": -0.5, "moment_muB": 0.11, "gap_on_a_mesh_that_misses_the_band_edges_eV": 0.0}}, {"height_ang": -1.58, "segregation_energy_eV": {"r2SCAN": 0.004}, "r2SCAN": {"neighbours_ang": "1 Si at 1.581, 1 Si at 1.590", "bader_charge_e": -0.7, "gap_on_a_mesh_that_misses_the_band_edges_eV": 0.57}}, {"height_ang": -3.15, "segregation_energy_eV": {"r2SCAN": 0.017}, "r2SCAN": {"neighbours_ang": "2 Si at 1.583", "bader_charge_e": -0.7, "gap_on_a_mesh_that_misses_the_band_edges_eV": 0.71}}, {"height_ang": -4.71, "segregation_energy_eV": {"r2SCAN": 0.006}, "r2SCAN": {"neighbours_ang": "2 Si at 1.583", "bader_charge_e": -0.7, "gap_on_a_mesh_that_misses_the_band_edges_eV": 0.63}}, {"height_ang": 7.89, "segregation_energy_eV": {"r2SCAN": 0.009}, "r2SCAN": {"neighbours_ang": "2 Si at 1.583", "bader_charge_e": -0.7, "gap_on_a_mesh_that_misses_the_band_edges_eV": 0.64}}, {"height_ang": 9.43, "role": "the reference", "stands_at_eV": 0.0, "r2SCAN": {"neighbours_ang": "2 Si at 1.586", "bader_charge_e": -0.7, "gap_on_a_mesh_that_misses_the_band_edges_eV": 0.7}}], "clean_fault_r2SCAN": {"energy_mJ_per_m2": 19.0, "expansion_along_the_normal_ang": 0.017, "volume_for_each_site_ang3": 20.14}, "perfect_crystal_r2SCAN": {"space_group": "Fd-3m (227)", "unstrained_cell_to_which_the_indices_refer": {"a_ang": 5.44, "b_ang": 5.44, "c_ang": 5.44, "alpha": 90.0, "beta": 90.0, "gamma": 90.0}, "bulk_modulus_at_fixed_shape_and_sites_GPa": 98, "unstrained_gap_on_its_own_denser_mesh_eV": 0.78}, "structures_r2SCAN": {"about": "The atoms are those nearest the guest, in Å from it, with z along the fault's normal.", "cell_ang": [[11.54, -6.663, 0.0], [0.0, 13.325, 0.0], [0.0, 0.0, 37.723]], "at_a_height_of_0.0_ang": ["H 0.000 0.000 0.000", "Si -0.037 -0.005 -1.591", "Si -0.036 -0.004 1.591", "Si 1.947 1.141 -2.037", "Si 1.948 1.142 2.037", "Si -0.037 -2.296 -2.033", "Si -0.037 -2.296 2.034", "Si -2.022 1.141 -2.031", "Si -2.022 1.142 2.031", "Si 3.818 -0.015 -1.188", "Si 3.819 -0.013 1.189", "Si 1.882 3.339 -1.188", "Si 1.882 3.340 1.189", "Si 1.900 -3.339 -1.188", "Si 1.901 -3.338 1.188", "Si -1.957 3.341 -1.188", "Si -1.956 3.342 1.188", "Si -1.974 -3.338 1.188", "Si -1.974 -3.339 -1.188", "Si -3.894 -0.015 -1.188", "Si -3.894 -0.014 1.188"], "at_the_reference": ["H 0.000 0.000 0.000", "Si -0.055 -0.001 1.584", "Si -0.055 -0.003 -1.585", "Si 1.929 1.143 -2.030", "Si 1.928 -1.147 2.030", "Si -0.056 2.290 2.027", "Si -0.055 -2.294 -2.025", "Si -2.039 1.143 -2.021", "Si -2.039 -1.146 2.022", "Si 3.797 0.010 1.180", "Si 3.798 -0.014 -1.180", "Si 1.862 3.341 -1.180", "Si 1.882 3.330 1.179", "Si 1.883 -3.333 -1.178", "Si 1.861 -3.344 1.181", "Si -1.971 3.343 -1.178", "Si -1.993 3.331 1.180", "Si -1.972 -3.346 1.179", "Si -1.993 -3.335 -1.179", "Si -3.910 -0.015 -1.179", "Si -3.911 0.011 1.180"]}, "run_times": ["r²SCAN relaxation of the perfect crystal, in VASP (2 atoms): 40 s on 16 vCPUs (AMD EPYC).", "r²SCAN relaxation of a fault, with single points of it and of the perfect crystal, in VASP (24 atoms): 175 s on 32 vCPUs (Intel Xeon).", "a search of a guest's sites and forms on the learned potential PET-MAD (288 atoms): 239 s on 16 vCPUs (AMD EPYC).", "r²SCAN runs of the wide cell without a guest, in VASP, 2 runs (288 atoms): 919 to 2,987 s each on 32 vCPUs (AMD EPYC).", "r²SCAN relaxation and single point of a guest at one site, in VASP, 12 runs (289 atoms): 3,093 to 33,205 s each on 32 vCPUs (AMD EPYC, Intel Xeon).", "HSE06 single points on r²SCAN's structures, in VASP, 2 runs (289 atoms): 3,210 to 3,398 s each on 32 vCPUs (AMD EPYC).", "PBEsol search for the perfect crystal's volume, in VASP (2 atoms): 10 s on 16 vCPUs (Intel Xeon).", "PBEsol single points on r²SCAN's structures, in VASP, 2 runs (289 atoms): 471 to 593 s each on 32 vCPUs (AMD EPYC)."]}